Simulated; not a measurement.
{"formula": "Mg4HfPt15", "space_group": "P4/mmm", "property": "Bader charges", "method": {"name": "r²SCAN, with Bader's analysis of the density", "program": "our DFT code", "known_error": "In our tests on over 100 crystals, our DFT code's and VASP's mean charges of an element differed by 0.01 e in the median, and by about 0.3 e at most, in perchlorates, where our DFT code's match a calculation with all the electrons."}, "notes": ["Sites are numbered by element in the order of the structure's list, and are given only where an element's atoms differ by 0.05 e or more.", "A Bader charge is not an oxidation state: in a salt it's usually smaller, and in an alloy it also counts how the atoms share the space.", "Our own script averages the atoms' charges, and gives any maximum of the density on a bond between two like atoms of a non-metal or metalloid to those atoms.", "Electrons between the atoms, as in an electride, count as an atom's unless the density has a maximum there.", "The values leave out spin–orbit coupling."], "values": {"mean_charges_e": {"Mg": 1.66, "Hf": 2.0, "Pt": -0.58}, "charges_of_unlike_sites_e": {"Pt1": -0.64, "Pt2": -0.56, "Pt3": -0.57, "Pt4": -0.54, "Pt5": -0.6, "Pt6": -0.56}, "mean_basin_volumes_Å3": {"Mg": 4.9, "Hf": 11.1, "Pt": 18.4}}, "structure": {"cell": {"a": 3.948, "c": 19.674}, "sites": [["Mg", "2g", 0, 0, 0.2032], ["Mg", "2g", 0, 0, 0.4004], ["Hf", "1a", 0, 0, 0], ["Pt", "1c", 0.5, 0.5, 0], ["Pt", "2e", 0, 0.5, 0.5], ["Pt", "2h", 0.5, 0.5, 0.2019], ["Pt", "2h", 0.5, 0.5, 0.4009], ["Pt", "4i", 0, 0.5, 0.1018], ["Pt", "4i", 0, 0.5, 0.3015]], "relaxed_in": "r²SCAN", "starting_structure": "a guess, made by putting other elements into another crystal's structure, and relaxing or resizing it with learned potentials"}, "ground_state": {"method": "r²SCAN", "program": "our DFT code", "energy_above_hull_meV_per_atom": 4, "magnetic_order": "none"}, "run_times": {"this_property": ["Our DFT code, r²SCAN single point with Bader charges (20 atoms, 864 k-points): 59 s on 16 vCPUs (Intel Xeon)."]}}